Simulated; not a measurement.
{"formula": "Li2BaCu2P2", "space_group": "R-3m", "property": "plasma frequency and Fermi velocity", "method": {"name": "r²SCAN", "program": "The DFT code and BoltzTraP2 26.3.1", "known_error": "In our tests on 28 metals, its plasma frequencies missed the measured ones by 13% in the median and were mostly too high, most of all in the magnets Fe and FeSn, at 1.7 and 2.6 times the measured."}, "notes": ["BoltzTraP2 interpolated the bands from 564 irreducible k-points. The sums over the Fermi surface are at 300 K, without spin–orbit coupling. The plasma frequency is Drude's, unscreened. All electrons are taken to have one mean free path λ, which isn't calculated. Correlations that make electrons heavier are left out."], "structure": {"cell": {"a": 4.09, "c": 25.208}, "sites": [["Li", "6c", 0, 0, 0.1394], ["Ba", "3a", 0, 0, 0], ["Cu", "6c", 0, 0, 0.4317], ["P", "6c", 0, 0, 0.2412]], "relaxed_in": "r²SCAN", "starting_structure": "a guess, made by putting other elements into another crystal's structure, and relaxing or resizing it with learned potentials"}, "values": {"plasma_frequency_eV": 2.24, "rms_fermi_velocity_1e5_m_per_s": 4.65, "resistivity_times_mean_free_path_1e-16_ohm_m2": 47.2, "lowest_plasma_frequency_eV": 1.83, "highest_plasma_frequency_eV": 2.43, "resistivity_times_mean_free_path_along_best_axis_1e-16_ohm_m2": 40.4, "resistivity_times_mean_free_path_along_worst_axis_1e-16_ohm_m2": 71.1}, "ground_state": {"method": "r²SCAN", "program": "dft", "energy_above_hull_meV_per_atom": 0, "magnetic_order": "none"}, "notes_on_the_results": {"notes": ["The plasma frequency is 2.43 eV in the ab plane and 1.83 along c, with a root mean square of 2.24. On their own k-mesh, these sums have 0.15 states per eV and atom at the Fermi level.", "The resistivity times λ is 40.4 × 10⁻¹⁶ Ω m² in the ab plane and 71.1 along c, with a harmonic mean of 47.2."]}, "run_times": {"this_property": ["r²SCAN single point with band energies, 2 runs (7 atoms, 400 k-points): 19 s (bands at 80 k-points) and 56 s (bands at 213 k-points) on 4 vCPUs (Intel Xeon).", "r²SCAN single point with band energies, 3 runs (7 atoms, 400 k-points): from 10 s (bands at 320 k-points) to 15 s (bands at 564 k-points) on 16 vCPUs (Intel Xeon), summing to 36 s.", "BoltzTraP2, band interpolation and Boltzmann transport, 3 runs (7 atoms, 5 bands): from 5 s (80 irreducible k-points) to 5 s (564 irreducible k-points) on 4 vCPUs, summing to 15 s.", "Together these used 16 vCPU-minutes."]}}